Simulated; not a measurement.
{"series": "Pairs of La on a site of Zr with a defect on a site of Hf in polar Hf0.5Zr0.5O2 with its cations ordered, at the charge -3", "what_changes": "the partner", "about": "These values are gathered from the members' own records, and the series may have further members that aren't given here. A pair of members is compared in the methods that have both. The methods disagree on it if two put it in opposite orders, each by more than any stated margin, and it's otherwise too close to tell if one is within that margin. Signs are counted likewise. A percentage is null where the mean size is within the margin. Agreement between methods doesn't show that they're right.", "quantities": [{"quantity": "the relaxation volume with the Fermi level tied to the valence band's edge, in Å³", "methods_and_checks": ["Plane-wave PAW DFT, from supercells' stresses, with each method on its own lattice. Against measurements, and as a share of their mean size, HSE06 missed the volumes of 12 dopants in Si, Ge, GaAs and diamond by 20% on average, the pressure shifts of 16 levels in Si, Ge, GaAs and InP by 19%, and the traceless dipoles of 6 defects in Si and diamond by 26%, with every clear sign right. Most of those levels' shifts are largely the band's own. No other host was checked, and so no oxide or nitride."], "members": [{"member": "Sr on a site of Hf", "note": "In the search this pair lay above its separated parts at every Fermi level, so it isn't bound, and would last only while they can't move.", "HSE06": 30.1, "DD-r²SCAN": 30.2, "r²SCAN": 30.3}, {"member": "Ti on a site of Hf", "note": "In the search this pair lay above its separated parts at every Fermi level, so it isn't bound, and would last only while they can't move.", "HSE06": 17.2, "DD-r²SCAN": 17.7, "r²SCAN": 17.0}], "agreement": {"margin": 0.7, "all methods": {"on_each_member's_sign": {"agree": 2, "disagree": 0}, "on_each_pair's_order": {"agree": 1, "disagree": 0}}, "DD-r²SCAN against HSE06": {"on_each_member's_sign": {"agree": 2, "disagree": 0}, "on_each_pair's_order": {"agree": 1, "disagree": 0}, "mean_difference": 0.3, "mean_absolute_difference_as_percent_of_the_mean_size": 1.3, "mean_absolute_difference_in_changes_between_members_as_percent_of_their_mean_size": 3.1}, "r²SCAN against HSE06": {"on_each_member's_sign": {"agree": 2, "disagree": 0}, "on_each_pair's_order": {"agree": 1, "disagree": 0}, "mean_difference": 0.0, "mean_absolute_difference_as_percent_of_the_mean_size": 0.8, "mean_absolute_difference_in_changes_between_members_as_percent_of_their_mean_size": 3.1}}}]}